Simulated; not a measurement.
{"material": "I4/mcm TiSb₂(110) on I4₁/amd BaCu₂O₂(100)", "family": "metals on semiconductors and insulators", "design": {"substrate": "BaCu2O2", "film": "TiSb2", "fit": 1}, "method": "One abrupt interface between two stoichiometric slabs in vacuum, at 0 K, with the film strained to the substrate. Indices are on the axes of each space group's standard setting. Each crystal was relaxed beforehand in r²SCAN+rVV10 in VASP. The learned potential PET-MAD ranked its faces and endings, and with D3 chose the arrangement, and but for magnetic metals and some other magnets set the film's thinning and inner displacements and each slab's far face, which DFT holds as they are. r²SCAN+rVV10 in our DFT code (PAW, 480 eV, dipole correction) relaxed up to 6 Å on each side of the interface, and the same atoms of each slab alone, for up to three pairs of endings. The values are those of the pair with the highest work of separation less the cost of its two cuts, which is the potential's less what the bare slabs gain in DFT. Band edges are those of the unstrained bulk crystals in HSE06, plus any spin–orbit shift from r²SCAN in VASP, lined up by the atoms' potentials in each slab's middle, and followed to the interface along any field there.", "check_against_measurements": {"summary": "The barriers were compared with published measurements on 249 pairs, whatever face was measured and with a pair's two barriers related by its measured gap, and were 0.45 eV off for electrons and 0.53 for holes (root mean square), with the largest misses on wide gaps. Their differences between two substrates under one metal beat predicting none, though for electrons only narrowly without the gaps of over 5 eV, but those between two metals on one substrate didn't: they were 0.44 eV off against 0.38, though 70% of those measured at 0.2 eV or more had the right sign. The works were compared with those of 62 pairs, mostly from liquid drops on ceramics or glass and then raised by 28% (the median by which the solid metals' calculated surface energies exceed their liquids' measured surface tensions), and were 0.76 J/m² too high on average, most of all on nitrides, SiC and diamond, and their differences were worse than predicting none (1.04 against 0.54 J/m²). The dipole is unchecked. Where two metals' barriers were calculated to differ by 0.65 eV or more, the measured difference was typically a third of that, so a ranking of metals is the calculation's, and may not hold in real contacts. The 25 electron barriers that were calculated at 0.6 eV or less, with 1.5 eV or more for holes, were 0.5 eV too low on average. About a fifth of the library was added after this comparison: most of its magnets, ordered alloys and semimetals, every crystal of over 24 atoms, and those with Pr, Nd or a noble gas. Eleven electron barriers with those metals, seven of them Cr's, were then 0.77 eV off, or 0.43 without Cr on BN, which was 2.2 eV too low. Three more were stopped unfinished.", "properties": {"electron barrier": {"bar": "missed, with an error in a change of substrate of 0.63 eV, against a bar of 0.40 and 1.31 for predicting no change", "least_change_taken_as_resolved": "0.65 eV"}, "hole barrier": {"bar": "missed, with an error in a change of substrate of 0.80 eV, against a bar of 0.40 and 1.71 for predicting no change", "least_change_taken_as_resolved": "0.8 eV"}}, "failed": {"a barrier's change between two metals on one substrate": "an error of 0.44 eV, against a bar of 0.40 and 0.38 for predicting no change", "work of separation": "an error in a change of 1.04 J/m², against a bar of 0.45 and 0.54 for predicting no change"}}, "known_limit": "Against measurements of liquid metals on crystals with a gap, this method's works of separation did worse than predicting no change. They are those of ideal, clean faces, and can be many times the measured ones, above all on diamond, SiC and nitrides. Our DFT code often warns that a k-mesh, which is shifted off Γ, lacks the crystal's symmetry. For 107 bulk crystals with that warning, the HSE06 gaps were within 0.1 eV of VASP's. Its effect on the slabs is untested.", "warnings": ["Nothing tests how far the two crystals would react in time, or whether this interface could be grown. Other faces, endings or oxygen contents can give very different values."], "caution": "Some of these results are doubtful; see the notes after them.", "substrate": {"formula": "BaCu2O2", "space_group": "I4_1/amd", "lattice_lengths_A": [5.693, 5.693, 10.027], "face": "(100)", "cells_in_the_ending": 1, "outer_planes_before_relaxing": "Cu, Ba₂Cu₂O₄ at 1.4 Å, Cu₂ at 2.8 Å (the cut goes through a plane of Cu₂, and leaves it partly filled, with Cu)", "on_the_relaxed_bare_face": "each element's outermost atom lies at a depth of 0.0 Å for Cu, 0.3 Å for Ba and 0.3 Å for O", "hse06_gap_eV": 2.58, "r2scan_rvv10_gap_without_spin_orbit_coupling_eV": 1.58, "spin_orbit_coupling_included": true, "bare_ionisation_energy_eV": 4.38, "bare_electron_affinity_eV": 1.79}, "film": {"formula": "TiSb2", "space_group": "I4/mcm", "lattice_lengths_A": [6.677, 6.677, 5.785], "face": "(110)", "cells_in_the_ending": 1, "outer_planes_before_relaxing": "Sb, Ti₂ at 0.9 Å, Sb at 1.9 Å", "on_the_relaxed_bare_face": "each element's outermost atom lies at a depth of 0.0 Å for Sb and 1.1 Å for Ti", "note": "The lattice lengths are the unstrained crystal's, and the bare levels the strained film's.", "bare_work_function_eV": 4.62}, "fit": "2 cells of TiSb₂(110) on 1 of BaCu₂O₂(100), with [1-1-1] along [010], in 57.1 Å² and 106 atoms; the film is strained by +5.0% and −0.4% in the plane and −0.9% along its normal", "values": {"electron_barrier_eV": 0.6, "hole_barrier_eV": 1.99, "work_of_separation_J_per_m2": 1.11, "shortest_distance_across_A": 1.94, "interface_dipole_eV": 2.23}, "standard_errors": {}, "definitions": {"electron_barrier_eV": "The substrate's conduction edge less the Fermi level.", "hole_barrier_eV": "The Fermi level less the substrate's valence edge.", "work_of_separation_J_per_m2": "The energy to part the interface into two relaxed slabs, with the film still strained.", "shortest_distance_across_A": "The shortest distance between an atom of the substrate and one of the film.", "interface_dipole_eV": "How far joining raises the film's levels against the substrate's, from where a common vacuum level puts them."}, "search": ["the learned potential PET-MAD, with D3's dispersion, relaxed 32 placings of 2 pairs of endings, and has a work of separation of 1.24 J/m² for this one", "BaCu₂O₂ ends, before relaxing and in one cell of its face, in Cu, Ba₂Cu₂O₄ at 1.4 Å, Cu₂ at 2.8 Å (the cut goes through a plane of Cu₂, and leaves it partly filled, with Cu)", "TiSb₂ ends, before relaxing and in one cell of its face, in Sb, Ti₂ at 0.9 Å, Sb at 1.9 Å"], "other_endings": ["in the same DFT with TiSb₂ ending in Sb₂, Sb at 1.4 Å, Ti₂ at 2.4 Å, which ranks 0.39 J/m² behind: electron barrier 1.77 eV, hole barrier 0.81 eV, dipole +1.40 eV and work of separation 0.76 J/m², with a bare work function of 4.97 eV for TiSb₂ and Sb–Cu nearest across (its joined cell's furthest atom, of Cu, moved 0.59 Å; less sure, for charge in r²SCAN's own bands and a rearranged bare slab)"], "bonding": "shortest distance across 1.94 Å (Ti–O, the film's atom first); contacts within 1.17 times their covalent radii and 0.7 Å of both atoms' shortest: Ti–O 1.8 per nm² at 1.94 Å, Sb–O 1.8 per nm² at 2.22 Å, Ti–Cu 5.3 per nm² at 2.53–3.15 Å, Sb–Cu 7.0 per nm² at 2.65–2.84 Å", "structure": {"cell_A": [[5.693, 0.0, 0.0], [0.0, 10.027, 0.0], [0.0, 0.0, 46.08]], "symbols": "Cu Ba Ba Cu Cu O O O O Cu Cu Ba Ba Cu Cu O O O O Cu Cu Ba Ba Cu Cu O O O O Cu Cu Ba Ba Cu Cu O O O O Cu Cu Ba Ba Cu Cu O O O O Cu Cu Ba Ba Cu Cu O O O O Cu Cu Ba Ba Cu Cu O O O O Cu Sb Sb Sb Ti Ti Sb Sb Sb Sb Ti Ti Sb Sb Sb Sb Ti Ti Sb Sb Sb Sb Ti Ti Sb Sb Sb Sb Ti Ti Sb Sb Sb Sb Ti Ti Sb", "substrate_atoms": 70, "positions_from_the_learned_potential_A": [[0.0, 0.52, 6.84], [2.85, 2.36, 7.21], [0.0, 5.03, 7.22], [1.42, 8.66, 7.24], [4.26, 8.65, 7.24], [5.69, 2.37, 7.22], [2.84, 4.83, 7.38], [2.84, 9.77, 7.42], [5.69, 7.54, 7.38], [2.85, 6.01, 8.74], [5.69, 1.6, 8.96], [5.69, 7.49, 10.11], [2.85, 9.96, 10.12], [4.27, 3.7, 10.06], [1.41, 3.7, 10.06], [2.85, 7.3, 10.06], [5.69, 0.15, 10.14], [5.69, 4.87, 10.07], [2.84, 2.54, 10.06], [5.69, 1.25, 11.56], [2.85, 6.27, 11.56], [2.85, 2.51, 12.98], [5.69, 5.01, 12.98], [1.42, 8.77, 12.98], [4.27, 8.77, 12.98], [5.69, 2.4, 12.98], [2.85, 5.12, 12.98], [2.85, 9.92, 12.98], [0.0, 7.62, 12.98], [2.85, 6.27, 14.41], [0.0, 1.25, 14.41], [0.0, 7.52, 15.83], [2.85, 0.0, 15.83], [4.27, 3.76, 15.83], [1.42, 3.76, 15.83], [2.85, 7.42, 15.83], [0.0, 0.1, 15.83], [5.69, 4.91, 15.83], [2.85, 2.61, 15.83], [0.0, 1.25, 17.25], [2.85, 6.27, 17.25], [2.85, 2.51, 18.68], [0.0, 5.01, 18.68], [1.42, 8.77, 18.68], [4.27, 8.77, 18.68], [5.69, 2.4, 18.68], [2.85, 5.12, 18.68], [2.85, 9.92, 18.68], [0.0, 7.62, 18.68], [2.86, 6.18, 20.17], [0.0, 1.24, 20.08], [0.02, 7.5, 21.49], [2.84, 9.91, 21.42], [4.25, 3.69, 21.54], [1.41, 3.68, 21.52], [2.87, 7.28, 21.64], [0.02, 0.1, 21.51], [5.68, 4.85, 21.49], [2.82, 2.51, 21.55], [5.62, 1.36, 22.82], [2.89, 6.07, 23.01], [2.8, 2.25, 24.3], [0.05, 5.19, 24.26], [1.51, 8.69, 24.79], [4.42, 8.65, 24.86], [5.42, 2.6, 24.12], [2.9, 4.89, 24.42], [2.97, 9.7, 25.37], [0.11, 7.77, 24.06], [0.03, 2.6, 25.99], [4.59, 9.03, 39.24], [1.61, 0.49, 39.24], [1.8, 7.03, 37.93], [4.58, 7.24, 36.93], [3.09, 9.71, 36.89], [0.26, 9.76, 36.08], [0.39, 6.5, 34.59], [2.95, 8.02, 34.59], [0.25, 9.77, 33.16], [3.1, 9.77, 32.26], [4.52, 7.26, 32.25], [1.67, 7.3, 31.35], [4.66, 9.02, 29.92], [1.57, 0.4, 29.96], [1.68, 7.3, 28.27], [4.55, 7.3, 27.68], [3.07, 9.78, 27.34], [0.21, 0.06, 26.79], [1.74, 4.01, 39.24], [4.46, 5.5, 39.24], [4.65, 2.02, 37.93], [1.73, 2.23, 36.93], [0.24, 4.7, 36.89], [3.1, 4.75, 36.08], [3.24, 1.49, 34.59], [0.11, 3.01, 34.59], [3.1, 4.75, 33.16], [0.25, 4.75, 32.26], [1.67, 2.25, 32.25], [4.53, 2.2, 31.38], [1.81, 4.1, 29.98], [4.38, 5.54, 29.93], [4.45, 2.3, 28.37], [1.64, 2.3, 27.88], [0.25, 4.76, 27.73], [3.02, 4.99, 26.6]], "relaxed_positions_A": [[0.0, 0.52, 6.84], [2.85, 2.36, 7.21], [0.0, 5.03, 7.22], [1.42, 8.66, 7.24], [4.26, 8.65, 7.24], [5.69, 2.37, 7.22], [2.84, 4.83, 7.38], [2.84, 9.77, 7.42], [5.69, 7.54, 7.38], [2.85, 6.01, 8.74], [5.69, 1.6, 8.96], [5.69, 7.49, 10.11], [2.85, 9.96, 10.12], [4.27, 3.7, 10.06], [1.41, 3.7, 10.06], [2.85, 7.3, 10.06], [5.69, 0.15, 10.14], [5.69, 4.87, 10.07], [2.84, 2.54, 10.06], [5.69, 1.25, 11.56], [2.85, 6.27, 11.56], [2.85, 2.51, 12.98], [5.69, 5.01, 12.98], [1.42, 8.77, 12.98], [4.27, 8.77, 12.98], [5.69, 2.4, 12.98], [2.85, 5.12, 12.98], [2.85, 9.92, 12.98], [0.0, 7.62, 12.98], [2.85, 6.27, 14.41], [0.0, 1.25, 14.41], [0.0, 7.52, 15.83], [2.85, 0.0, 15.83], [4.27, 3.76, 15.83], [1.42, 3.76, 15.83], [2.85, 7.42, 15.83], [0.0, 0.1, 15.83], [5.69, 4.91, 15.83], [2.85, 2.61, 15.83], [0.0, 1.25, 17.25], [2.85, 6.27, 17.25], [2.85, 2.51, 18.68], [0.0, 5.01, 18.68], [1.42, 8.77, 18.68], [4.27, 8.77, 18.68], [5.69, 2.4, 18.68], [2.85, 5.12, 18.68], [2.85, 9.92, 18.68], [0.0, 7.62, 18.68], [2.85, 6.19, 20.16], [0.02, 1.24, 20.08], [0.01, 7.49, 21.48], [2.86, 9.92, 21.45], [4.27, 3.68, 21.52], [1.42, 3.67, 21.51], [2.86, 7.3, 21.61], [0.05, 0.1, 21.5], [5.7, 4.84, 21.45], [2.84, 2.51, 21.54], [5.66, 1.39, 22.78], [2.9, 6.1, 23.0], [2.87, 2.29, 24.33], [0.07, 5.21, 24.27], [1.38, 8.73, 24.76], [4.3, 8.63, 24.88], [5.49, 2.66, 24.06], [2.93, 4.91, 24.39], [2.84, 9.69, 25.37], [-0.0, 7.79, 24.04], [0.09, 2.63, 25.96], [4.63, 8.96, 39.27], [1.65, 0.42, 39.27], [1.84, 6.97, 37.96], [4.62, 7.18, 36.96], [3.12, 9.65, 36.92], [0.29, 9.7, 36.11], [0.43, 6.44, 34.62], [2.99, 7.96, 34.62], [0.29, 9.7, 33.19], [3.14, 9.7, 32.29], [4.56, 7.2, 32.28], [1.68, 7.26, 31.36], [4.67, 8.99, 29.98], [1.61, 0.34, 30.0], [1.68, 7.27, 28.29], [4.56, 7.32, 27.74], [3.01, 9.73, 27.3], [0.08, 0.11, 26.78], [1.78, 3.95, 39.27], [4.49, 5.43, 39.27], [4.69, 1.95, 37.96], [1.77, 2.16, 36.96], [0.27, 4.64, 36.92], [3.14, 4.68, 36.11], [3.28, 1.43, 34.62], [0.14, 2.94, 34.62], [3.14, 4.69, 33.19], [0.29, 4.69, 32.29], [1.71, 2.18, 32.28], [4.53, 2.17, 31.4], [1.84, 4.05, 30.01], [4.42, 5.45, 29.97], [4.43, 2.3, 28.4], [1.63, 2.25, 27.93], [0.26, 4.71, 27.72], [2.99, 5.11, 26.6]], "largest_force_eV_per_A": 0.068}, "notes_on_the_results": {"warnings": ["BaCu₂O₂'s bare levels, and so the dipole, are those of its partly filled plane, and may be far from a real surface's. So may the line-up, where the crystals hardly bond.", "The joined cell has rearranged, moving an atom of Cu in BaCu₂O₂ by 1.4 Å, and another search could end elsewhere.", "Alone, the slab of BaCu₂O₂ has rearranged, moving an atom of Cu by 1.3 Å. Its bare levels are that slab's, and the work is measured against it."]}, "run_times": ["structure search with the learned potential PET-MAD and D3 (106 atoms): 278 s on 16 vCPUs (AMD EPYC).", "r²SCAN+rVV10 potentials and edges of a bulk crystal in our DFT code (10 atoms): 6 s on 16 vCPUs (AMD EPYC).", "HSE06 band edges of a bulk crystal in our DFT code (10 atoms): 7 s on 16 vCPUs (AMD EPYC).", "r²SCAN+rVV10 relaxation of a slab in our DFT code, 5 runs (36 to 106 atoms): 128 to 494 s each on 16 vCPUs (Intel Xeon).", "r²SCAN+rVV10 single point of a slab in our DFT code, 5 runs (36 to 106 atoms): 40 to 433 s each on 16 vCPUs (AMD EPYC, Intel Xeon)."]}